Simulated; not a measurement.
{"material": "Pm-3m ScPt(110) on I4₁/amd Mg₂NF(101)", "family": "metals on semiconductors and insulators", "design": {"substrate": "Mg2NF", "film": "ScPt", "fit": 1}, "method": "One abrupt interface between two stoichiometric slabs in vacuum, at 0 K, with the film strained to the substrate. Indices are on the axes of each space group's standard setting. Each crystal was relaxed beforehand in r²SCAN+rVV10 in VASP. The learned potential PET-MAD ranked its faces and endings, and with D3 chose the arrangement, and but for magnetic metals and some other magnets set the film's thinning and inner displacements and each slab's far face, which DFT holds as they are. r²SCAN+rVV10 in our DFT code (PAW, 480 eV, dipole correction) relaxed up to 6 Å on each side of the interface, and the same atoms of each slab alone, for up to three pairs of endings. The values are those of the pair with the highest work of separation less the cost of its two cuts, which is the potential's less what the bare slabs gain in DFT. Band edges are those of the unstrained bulk crystals in HSE06, plus any spin–orbit shift from r²SCAN in VASP, lined up by the atoms' potentials in each slab's middle, and followed to the interface along any field there.", "check_against_measurements": {"summary": "The barriers were compared with published measurements on 249 pairs, whatever face was measured and with a pair's two barriers related by its measured gap, and were 0.45 eV off for electrons and 0.53 for holes (root mean square), with the largest misses on wide gaps. Their differences between two substrates under one metal beat predicting none, though for electrons only narrowly without the gaps of over 5 eV, but those between two metals on one substrate didn't: they were 0.44 eV off against 0.38, though 70% of those measured at 0.2 eV or more had the right sign. The works were compared with those of 62 pairs, mostly from liquid drops on ceramics or glass and then raised by 28% (the median by which the solid metals' calculated surface energies exceed their liquids' measured surface tensions), and were 0.76 J/m² too high on average, most of all on nitrides, SiC and diamond, and their differences were worse than predicting none (1.04 against 0.54 J/m²). The dipole is unchecked. Where two metals' barriers were calculated to differ by 0.65 eV or more, the measured difference was typically a third of that, so a ranking of metals is the calculation's, and may not hold in real contacts. The 25 electron barriers that were calculated at 0.6 eV or less, with 1.5 eV or more for holes, were 0.5 eV too low on average. About a fifth of the library was added after this comparison: most of its magnets, ordered alloys and semimetals, every crystal of over 24 atoms, and those with Pr, Nd or a noble gas. Eleven electron barriers with those metals, seven of them Cr's, were then 0.77 eV off, or 0.43 without Cr on BN, which was 2.2 eV too low. Three more were stopped unfinished.", "properties": {"electron barrier": {"bar": "missed, with an error in a change of substrate of 0.63 eV, against a bar of 0.40 and 1.31 for predicting no change", "least_change_taken_as_resolved": "0.65 eV"}, "hole barrier": {"bar": "missed, with an error in a change of substrate of 0.80 eV, against a bar of 0.40 and 1.71 for predicting no change", "least_change_taken_as_resolved": "0.8 eV"}}, "failed": {"a barrier's change between two metals on one substrate": "an error of 0.44 eV, against a bar of 0.40 and 0.38 for predicting no change", "work of separation": "an error in a change of 1.04 J/m², against a bar of 0.45 and 0.54 for predicting no change"}}, "known_limit": "Against measurements of liquid metals on crystals with a gap, this method's works of separation did worse than predicting no change. They are those of ideal, clean faces, and can be many times the measured ones, above all on diamond, SiC and nitrides. Our DFT code often warns that a k-mesh, which is shifted off Γ, lacks the crystal's symmetry. For 107 bulk crystals with that warning, the HSE06 gaps were within 0.1 eV of VASP's. Its effect on the slabs is untested.", "warnings": ["Nothing tests how far the two crystals would react in time, or whether this interface could be grown. Other faces, endings or oxygen contents can give very different values."], "caution": "Some of these results are doubtful; see the notes after them.", "substrate": {"formula": "Mg2NF", "space_group": "I4_1/amd", "lattice_lengths_A": [4.156, 4.156, 9.986], "face": "(101)", "cells_in_the_ending": 1, "outer_planes_before_relaxing": "MgF, MgN at 1.0 Å, MgN at 1.8 Å, MgF at 2.8 Å", "on_the_relaxed_bare_face": "each element's outermost atom lies at a depth of 0.0 Å for F, 0.3 Å for Mg and 1.1 Å for N", "hse06_gap_eV": 3.67, "r2scan_rvv10_gap_without_spin_orbit_coupling_eV": 2.93, "spin_orbit_coupling_included": false, "bare_ionisation_energy_eV": 4.45, "bare_electron_affinity_eV": 0.78}, "film": {"formula": "ScPt", "space_group": "Pm-3m", "lattice_lengths_A": [3.282, 3.282, 3.282], "face": "(110)", "cells_in_the_ending": 1, "outer_planes_before_relaxing": "ScPt, ScPt at 2.3 Å", "on_the_relaxed_bare_face": "each element's outermost atom lies at a depth of 0.0 Å for Sc and 0.3 Å for Pt", "note": "The lattice lengths are the unstrained crystal's, and the bare levels the strained film's.", "bare_work_function_eV": 3.7}, "fit": "6 cells of ScPt(110) on 4 of Mg₂NF(101), with [1-11] along [11-1], in 89.9 Å² and 220 atoms; the film is strained by +2.0% and −3.5% in the plane and +1.1% along its normal", "values": {"electron_barrier_eV": 1.66, "hole_barrier_eV": 2.01, "work_of_separation_J_per_m2": 1.26, "shortest_distance_across_A": 1.95, "interface_dipole_eV": 1.26}, "standard_errors": {}, "definitions": {"electron_barrier_eV": "The substrate's conduction edge less the Fermi level.", "hole_barrier_eV": "The Fermi level less the substrate's valence edge.", "work_of_separation_J_per_m2": "The energy to part the interface into two relaxed slabs, with the film still strained.", "shortest_distance_across_A": "The shortest distance between an atom of the substrate and one of the film.", "interface_dipole_eV": "How far joining raises the film's levels against the substrate's, from where a common vacuum level puts them."}, "search": ["the learned potential PET-MAD, with D3's dispersion, relaxed 32 placings, and has a work of separation of 1.42 J/m² for this one", "Mg₂NF ends, before relaxing and in one cell of its face, in MgF, MgN at 1.0 Å, MgN at 1.8 Å, MgF at 2.8 Å", "ScPt ends, before relaxing and in one cell of its face, in ScPt, ScPt at 2.3 Å"], "other_endings": [], "bonding": "shortest distance across 1.95 Å (Sc–F, the film's atom first); contacts within 1.17 times their covalent radii and 0.7 Å of both atoms' shortest: Sc–F 3.3 per nm² at 1.95–2.17 Å, Sc–N 2.2 per nm² at 2.15–2.19 Å, Pt–Mg 6.7 per nm² at 2.64–3.15 Å, Sc–Mg 3.3 per nm² at 2.83–3.37 Å", "structure": {"cell_A": [[-2.078, 5.408, 0.0], [-14.546, -5.408, 0.0], [0.0, 0.0, 43.2]], "symbols": "F Mg N Mg Mg N Mg F F Mg N Mg Mg N Mg F F Mg N Mg Mg N Mg F F Mg N Mg Mg N Mg F F Mg N Mg Mg N Mg F F Mg N Mg Mg N Mg F F Mg N Mg Mg N Mg F F Mg N Mg Mg N Mg F F Mg N Mg Mg N Mg F F Mg N Mg Mg N Mg F F Mg N Mg Mg N Mg F F Mg N Mg Mg N Mg F F Mg N Mg Mg N Mg F F Mg N Mg Mg N Mg F F Mg N Mg Mg N Mg F F Mg N Mg Mg N Mg F F Mg N Mg Mg N Mg F F Mg N Mg Mg N Mg F F Mg N Mg Mg N Mg F F Mg N Mg Mg N Mg F Sc Pt Sc Pt Sc Pt Sc Pt Sc Pt Sc Pt Sc Pt Sc Pt Sc Pt Sc Pt Sc Pt Sc Pt Sc Pt Sc Pt Sc Pt Sc Pt Sc Pt Sc Pt Sc Pt Sc Pt Sc Pt Sc Pt Sc Pt Sc Pt Sc Pt Sc Pt Sc Pt Sc Pt Sc Pt Sc Pt", "substrate_atoms": 160, "positions_from_the_learned_potential_A": [[-10.4, 0.21, 6.75], [-8.32, -0.01, 7.03], [-8.32, -1.84, 7.8], [-6.24, -2.11, 7.88], [-10.39, 1.61, 8.43], [-8.32, 1.27, 8.65], [-8.31, -0.7, 9.58], [-6.24, -1.06, 9.72], [-10.39, 2.09, 10.62], [-8.31, 1.78, 10.74], [-8.31, -0.18, 11.6], [-6.24, -0.52, 11.74], [-8.31, -2.15, 12.4], [-8.31, 2.92, 12.54], [-8.31, 0.96, 13.36], [-10.39, 0.62, 13.5], [-8.31, -1.69, 14.46], [-6.23, -2.03, 14.6], [-8.31, 1.42, 15.42], [-10.39, 1.08, 15.56], [-8.31, -0.55, 16.24], [-6.23, -0.89, 16.38], [-8.31, 2.56, 17.2], [-10.39, 2.21, 17.34], [-8.31, -0.09, 18.3], [-6.23, -0.43, 18.44], [-8.31, 3.01, 19.26], [-8.31, -2.74, 19.4], [-8.31, 1.05, 20.05], [-10.37, 0.72, 20.21], [-6.24, -1.27, 21.04], [-8.3, -1.6, 21.18], [-8.23, 1.68, 22.16], [-10.42, 1.24, 22.26], [-6.27, -0.73, 23.12], [-8.33, -1.12, 23.21], [-8.33, 2.69, 23.97], [-8.31, -2.99, 24.05], [-10.4, 0.58, 24.9], [-12.57, 0.27, 24.96], [-6.24, 0.21, 6.75], [-4.16, -0.01, 7.03], [-6.24, 3.57, 7.8], [-4.16, 3.29, 7.88], [-6.24, 1.61, 8.43], [-4.16, 1.27, 8.65], [-4.16, -0.7, 9.58], [-4.16, 4.35, 9.72], [-6.24, 2.09, 10.62], [-4.16, 1.78, 10.74], [-4.16, -0.18, 11.6], [-2.08, -0.52, 11.74], [-6.23, 3.26, 12.4], [-4.16, 2.92, 12.54], [-4.16, 0.96, 13.36], [-6.23, 0.62, 13.5], [-6.23, 3.72, 14.46], [-4.16, 3.38, 14.6], [-4.16, 1.42, 15.42], [-6.23, 1.08, 15.56], [-4.16, -0.55, 16.24], [-4.16, 4.52, 16.38], [-4.16, 2.56, 17.2], [-6.23, 2.21, 17.34], [-4.16, -0.09, 18.3], [-2.08, -0.43, 18.44], [-4.16, 3.01, 19.26], [-6.23, 2.67, 19.4], [-4.15, 1.05, 20.05], [-6.22, 0.7, 20.23], [-4.13, 4.13, 21.04], [-6.24, 3.7, 21.3], [-4.16, 1.64, 22.14], [-6.24, 1.22, 22.25], [-4.1, 4.61, 23.08], [-4.15, -1.07, 23.26], [-4.16, 2.62, 23.93], [-6.22, 2.43, 24.33], [-6.17, 0.36, 24.88], [-10.84, -1.27, 25.7], [-2.08, 0.21, 6.75], [-2.08, 5.4, 7.03], [-2.08, 3.57, 7.8], [-14.55, -2.11, 7.88], [-2.08, 1.61, 8.43], [-14.55, -4.14, 8.65], [-2.08, 4.71, 9.58], [-14.55, -1.06, 9.72], [-2.08, 2.09, 10.62], [-14.55, -3.62, 10.74], [-2.08, 5.23, 11.6], [-14.55, -0.52, 11.74], [-2.08, 3.26, 12.4], [-14.55, -2.49, 12.54], [-14.55, -4.45, 13.36], [-2.08, 0.62, 13.5], [-2.08, 3.72, 14.46], [-14.55, -2.03, 14.6], [-14.55, -3.99, 15.42], [-2.08, 1.08, 15.56], [-2.08, 4.86, 16.24], [-14.55, -0.89, 16.38], [-14.55, -2.85, 17.2], [-2.08, 2.21, 17.34], [-2.08, 5.32, 18.3], [-14.55, -0.43, 18.44], [-14.55, -2.4, 19.26], [-2.08, 2.67, 19.4], [-14.55, -4.34, 20.06], [-2.09, 0.68, 20.23], [-14.56, -1.28, 21.08], [-2.07, 3.59, 21.32], [-14.6, -3.81, 22.1], [-2.01, 1.23, 22.26], [-14.58, -0.73, 23.15], [-2.04, 4.28, 23.35], [-14.46, -2.6, 24.37], [-2.13, 2.34, 24.39], [-2.13, 0.23, 24.82], [-4.14, 0.47, 24.5], [-14.55, 0.21, 6.75], [-12.47, -0.01, 7.03], [-12.47, -1.84, 7.8], [-10.39, -2.11, 7.88], [-12.47, -3.8, 8.43], [-12.47, 1.27, 8.65], [-12.47, -0.7, 9.58], [-10.39, -1.06, 9.72], [-12.47, -3.31, 10.62], [-10.39, -3.62, 10.74], [-12.47, -0.18, 11.6], [-10.39, -0.52, 11.74], [-12.47, -2.15, 12.4], [-10.39, -2.49, 12.54], [-12.47, 0.96, 13.36], [-14.55, 0.62, 13.5], [-12.47, -1.69, 14.46], [-10.39, -2.03, 14.6], [-12.47, 1.42, 15.42], [-12.47, -4.33, 15.56], [-12.47, -0.55, 16.24], [-10.39, -0.89, 16.38], [-10.39, -2.85, 17.2], [-12.47, -3.19, 17.34], [-12.47, -0.09, 18.3], [-10.39, -0.43, 18.44], [-10.39, -2.4, 19.26], [-12.47, -2.74, 19.4], [-12.47, 1.05, 20.08], [-14.57, 0.7, 20.22], [-10.39, -1.23, 21.05], [-12.47, -1.51, 21.17], [-10.38, -3.86, 22.1], [-12.52, -4.15, 22.22], [-10.34, -0.66, 23.11], [-12.48, -1.05, 23.23], [-10.43, -2.59, 24.09], [-12.46, -2.98, 23.93], [-14.53, 0.61, 24.74], [-14.46, -4.98, 24.99], [-13.08, -0.4, 36.45], [-12.05, -3.11, 36.2], [-10.49, -3.56, 34.08], [-14.65, 0.05, 34.13], [-13.08, -0.39, 31.78], [-12.04, -3.1, 31.78], [-10.51, -3.61, 29.54], [-14.51, -0.13, 29.49], [-12.8, -0.42, 27.01], [-12.1, -3.35, 27.42], [-14.12, -4.91, 36.45], [-15.16, -2.21, 36.2], [-13.6, -2.66, 34.08], [-1.14, 0.95, 34.13], [-14.12, -4.9, 31.78], [-15.16, -2.2, 31.78], [-13.65, -2.81, 29.51], [-1.49, 1.29, 29.18], [-14.27, -4.94, 27.15], [-14.85, -2.01, 27.27], [-5.81, 2.3, 36.45], [-4.77, -0.4, 36.2], [-3.21, -0.85, 34.08], [-7.37, 2.76, 34.13], [-5.81, 2.31, 31.78], [-4.77, -0.39, 31.78], [-3.36, -0.66, 29.48], [-7.4, 2.86, 29.23], [-6.04, 2.74, 26.51], [-4.97, -0.09, 27.25], [-2.69, 1.4, 36.45], [-3.73, 4.1, 36.2], [-2.17, 3.65, 34.08], [-4.26, 1.85, 34.13], [-2.69, 1.41, 31.78], [-3.73, 4.11, 31.78], [-2.3, 3.85, 29.42], [-4.41, 2.16, 29.19], [-2.55, 2.46, 26.51], [-4.13, 4.57, 27.22], [-6.85, -2.21, 36.45], [-7.89, 0.5, 36.2], [-6.33, 0.05, 34.08], [-8.41, -1.75, 34.13], [-6.85, -2.2, 31.78], [-7.89, 0.51, 31.78], [-6.36, 0.25, 29.38], [-8.28, -1.71, 29.58], [-6.94, -2.04, 27.07], [-7.98, 0.69, 27.09], [-9.97, -1.31, 36.45], [-11.01, 1.4, 36.2], [-9.45, 0.95, 34.08], [-11.53, -0.85, 34.13], [-9.97, -1.3, 31.78], [-11.0, 1.41, 31.78], [-9.38, 0.99, 29.55], [-11.55, -0.93, 29.46], [-9.84, -1.34, 27.41], [-10.91, 1.5, 27.53]], "relaxed_positions_A": [[-10.4, 0.21, 6.75], [-8.32, -0.01, 7.03], [-8.32, -1.84, 7.8], [-6.24, -2.11, 7.88], [-10.39, 1.61, 8.43], [-8.32, 1.27, 8.65], [-8.31, -0.7, 9.58], [-6.24, -1.06, 9.72], [-10.39, 2.09, 10.62], [-8.31, 1.78, 10.74], [-8.31, -0.18, 11.6], [-6.24, -0.52, 11.74], [-8.31, -2.15, 12.4], [-8.31, 2.92, 12.54], [-8.31, 0.96, 13.36], [-10.39, 0.62, 13.5], [-8.31, -1.69, 14.46], [-6.23, -2.03, 14.6], [-8.31, 1.42, 15.42], [-10.39, 1.08, 15.56], [-8.31, -0.55, 16.24], [-6.23, -0.89, 16.38], [-8.31, 2.56, 17.2], [-10.39, 2.21, 17.34], [-8.31, -0.09, 18.3], [-6.23, -0.43, 18.44], [-8.31, 3.01, 19.26], [-8.31, -2.74, 19.4], [-8.31, 1.05, 20.07], [-10.37, 0.73, 20.2], [-6.24, -1.28, 21.06], [-8.3, -1.58, 21.15], [-8.22, 1.71, 22.13], [-10.43, 1.23, 22.25], [-6.29, -0.72, 23.13], [-8.34, -1.14, 23.19], [-8.36, 2.7, 24.0], [-8.32, -3.03, 24.0], [-10.47, 0.55, 24.89], [-12.56, 0.16, 25.03], [-6.24, 0.21, 6.75], [-4.16, -0.01, 7.03], [-6.24, 3.57, 7.8], [-4.16, 3.29, 7.88], [-6.24, 1.61, 8.43], [-4.16, 1.27, 8.65], [-4.16, -0.7, 9.58], [-4.16, 4.35, 9.72], [-6.24, 2.09, 10.62], [-4.16, 1.78, 10.74], [-4.16, -0.18, 11.6], [-2.08, -0.52, 11.74], [-6.23, 3.26, 12.4], [-4.16, 2.92, 12.54], [-4.16, 0.96, 13.36], [-6.23, 0.62, 13.5], [-6.23, 3.72, 14.46], [-4.16, 3.38, 14.6], [-4.16, 1.42, 15.42], [-6.23, 1.08, 15.56], [-4.16, -0.55, 16.24], [-4.16, 4.52, 16.38], [-4.16, 2.56, 17.2], [-6.23, 2.21, 17.34], [-4.16, -0.09, 18.3], [-2.08, -0.43, 18.44], [-4.16, 3.01, 19.26], [-6.23, 2.67, 19.4], [-4.15, 1.06, 20.08], [-6.22, 0.7, 20.23], [-4.12, 4.12, 21.07], [-6.25, 3.67, 21.32], [-4.17, 1.67, 22.13], [-6.25, 1.22, 22.27], [-4.11, 4.61, 23.1], [-4.16, -1.09, 23.29], [-4.16, 2.6, 23.95], [-6.24, 2.43, 24.36], [-6.18, 0.34, 24.93], [-10.58, -1.33, 25.61], [-2.08, 0.21, 6.75], [-2.08, 5.4, 7.03], [-2.08, 3.57, 7.8], [-14.55, -2.11, 7.88], [-2.08, 1.61, 8.43], [-14.55, -4.14, 8.65], [-2.08, 4.71, 9.58], [-14.55, -1.06, 9.72], [-2.08, 2.09, 10.62], [-14.55, -3.62, 10.74], [-2.08, 5.23, 11.6], [-14.55, -0.52, 11.74], [-2.08, 3.26, 12.4], [-14.55, -2.49, 12.54], [-14.55, -4.45, 13.36], [-2.08, 0.62, 13.5], [-2.08, 3.72, 14.46], [-14.55, -2.03, 14.6], [-14.55, -3.99, 15.42], [-2.08, 1.08, 15.56], [-2.08, 4.86, 16.24], [-14.55, -0.89, 16.38], [-14.55, -2.85, 17.2], [-2.08, 2.21, 17.34], [-2.08, 5.32, 18.3], [-14.55, -0.43, 18.44], [-14.55, -2.4, 19.26], [-2.08, 2.67, 19.4], [-14.55, -4.34, 20.08], [-2.09, 0.68, 20.23], [-14.57, -1.29, 21.1], [-2.07, 3.57, 21.32], [-14.61, -3.81, 22.08], [-2.0, 1.21, 22.29], [-14.58, -0.74, 23.16], [-2.04, 4.26, 23.4], [-14.46, -2.6, 24.44], [-2.13, 2.33, 24.43], [-2.14, 0.22, 24.85], [-4.16, 0.48, 24.48], [-14.55, 0.21, 6.75], [-12.47, -0.01, 7.03], [-12.47, -1.84, 7.8], [-10.39, -2.11, 7.88], [-12.47, -3.8, 8.43], [-12.47, 1.27, 8.65], [-12.47, -0.7, 9.58], [-10.39, -1.06, 9.72], [-12.47, -3.31, 10.62], [-10.39, -3.62, 10.74], [-12.47, -0.18, 11.6], [-10.39, -0.52, 11.74], [-12.47, -2.15, 12.4], [-10.39, -2.49, 12.54], [-12.47, 0.96, 13.36], [-14.55, 0.62, 13.5], [-12.47, -1.69, 14.46], [-10.39, -2.03, 14.6], [-12.47, 1.42, 15.42], [-12.47, -4.33, 15.56], [-12.47, -0.55, 16.24], [-10.39, -0.89, 16.38], [-10.39, -2.85, 17.2], [-12.47, -3.19, 17.34], [-12.47, -0.09, 18.3], [-10.39, -0.43, 18.44], [-10.39, -2.4, 19.26], [-12.47, -2.74, 19.4], [-12.48, 1.04, 20.09], [-14.57, 0.7, 20.22], [-10.4, -1.23, 21.04], [-12.48, -1.5, 21.15], [-10.39, -3.89, 22.09], [-12.53, -4.17, 22.24], [-10.36, -0.67, 23.06], [-12.49, -1.08, 23.24], [-10.42, -2.6, 24.06], [-12.46, -3.0, 23.94], [-14.51, 0.59, 24.76], [-14.47, -4.99, 25.04], [-13.1, -0.44, 36.54], [-12.07, -3.14, 36.28], [-10.51, -3.59, 34.16], [-14.66, 0.02, 34.22], [-13.1, -0.43, 31.86], [-12.06, -3.13, 31.86], [-10.48, -3.58, 29.57], [-14.48, -0.1, 29.57], [-12.85, -0.33, 27.12], [-12.1, -3.22, 27.46], [-14.14, -4.95, 36.54], [-15.18, -2.24, 36.28], [-13.62, -2.69, 34.16], [-1.16, 0.92, 34.22], [-14.14, -4.94, 31.86], [-15.18, -2.23, 31.86], [-13.61, -2.79, 29.58], [-1.39, 1.23, 29.36], [-14.25, -4.92, 27.19], [-14.84, -1.99, 27.35], [-5.83, 2.27, 36.54], [-4.79, -0.44, 36.28], [-3.23, -0.89, 34.16], [-7.39, 2.72, 34.22], [-5.83, 2.27, 31.86], [-4.79, -0.43, 31.86], [-3.31, -0.7, 29.53], [-7.41, 2.9, 29.48], [-6.01, 2.78, 26.5], [-4.91, -0.02, 27.3], [-2.71, 1.36, 36.54], [-3.75, 4.07, 36.28], [-2.19, 3.62, 34.16], [-4.27, 1.82, 34.22], [-2.71, 1.37, 31.86], [-3.75, 4.08, 31.86], [-2.24, 3.81, 29.48], [-4.33, 2.11, 29.44], [-2.52, 2.47, 26.54], [-4.11, 4.58, 27.28], [-6.87, -2.24, 36.54], [-7.91, 0.46, 36.28], [-6.35, 0.01, 34.16], [-8.43, -1.79, 34.22], [-6.87, -2.23, 31.86], [-7.91, 0.47, 31.86], [-6.33, 0.28, 29.45], [-8.32, -1.66, 29.64], [-6.86, -1.99, 27.24], [-7.91, 0.76, 27.23], [-9.99, -1.34, 36.54], [-11.03, 1.36, 36.28], [-9.47, 0.92, 34.16], [-11.55, -0.89, 34.22], [-9.98, -1.33, 31.86], [-11.02, 1.37, 31.86], [-9.4, 1.01, 29.61], [-11.49, -0.89, 29.57], [-9.85, -1.3, 27.42], [-10.84, 1.53, 27.53]], "largest_force_eV_per_A": 0.072}, "notes_on_the_results": {"warnings": ["The joined cell has rearranged, moving an atom of F in Mg₂NF by 2.7 Å and an atom of Sc in ScPt by 1.3 Å, and another search could end elsewhere."]}, "run_times": ["structure search with the learned potential PET-MAD and D3 (220 atoms): 404 s on 16 vCPUs (AMD EPYC).", "r²SCAN+rVV10 potentials and edges of a bulk crystal in our DFT code (8 atoms): 4 s on 16 vCPUs (AMD EPYC).", "HSE06 band edges of a bulk crystal in our DFT code (8 atoms): 4 s on 16 vCPUs (AMD EPYC).", "r²SCAN+rVV10 relaxation of a slab in our DFT code, 3 runs (60 to 220 atoms): 76 to 1,710 s each on 16 vCPUs (AMD EPYC, Intel Xeon).", "r²SCAN+rVV10 single point of a slab in our DFT code, 3 runs (60 to 220 atoms): 47 to 674 s each on 16 vCPUs (AMD EPYC, Intel Xeon)."]}